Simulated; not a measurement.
{"property": "nucleation of a metal on a surface: a small cluster, flat against heaped", "metal": "Ta", "atoms": 2, "substrate": "W(110)", "series": ["Ta clusters on W(110), by the number of atoms", "Clusters of 2 atoms on W(110), by the metal", "Clusters of 2 Ta atoms, by the substrate"], "slab": "The slab was cut from the bulk crystal, and its lowest 48 atoms are held. Its cell has 96 atoms.", "method": "Plane-wave PAW DFT, with a dipole correction, a 3×3 k-mesh and 0.15 eV of Gaussian smearing, from which the energies are extrapolated to none. r²SCAN+rVV10 (cutoff 450 eV) chose the structures. RPBE (420 eV) and PBEsol (420 eV) relaxed those again wherever they give a value, with no wider search. Each of these has its own lattice constant. In the DFT code each final energy had a search for lower electronic states with collinear spins, which doesn't try every magnetic order. There is no spin–orbit, zero-point or thermal term, and no vibrations were calculated. The free atom is in each method's lowest state, which needn't be the real atom's.", "search": "The learned potentials PET-MAD-S v1.6.0 and PET-OMat-S v1.0.0 (with D3) relaxed 200 random, grown and altered starts, and any that split or came within 4.3 Å of its periodic image was dropped. r²SCAN+rVV10 at 450 eV on a 2×2 k-mesh shifted off Γ began to relax 3 of their low structures, and went on with 1, of which 1 had the full settings. A potential also chose some of the relaxations' steps, but every structure here ends on DFT's own forces (at most 0.06 eV/Å, or 0.08 in the other relaxed methods).", "definitions": "A cluster is heaped if an atom sits on top of others, or stands over 1.2 Å above one and clearly further from the slab, so an upright one counts. Any other is called flat, and can be tilted, puckered or even three-dimensional. Either may be a saddle. One under which a bond of the slab has parted counts apart, as reacted. Reactions, alloying and defects weren't searched for. But for their difference, the energies are of the lower of flat and heaped, and a positive binding is a gain.", "known_errors": "This method missed our own marks against measurements. In r²SCAN+rVV10, dimers' binding on metals had a median error of 47% (0.09 eV; always guessing the measured median gives 34%), too strong in 6 of 14, with the right sign in 10 of 11 changes over 0.1 eV. Lone atoms' binding, nearly all on metals, had a median error of 26% (0.53 eV; always guessing the measured median gives 15%), too strong in 21 of 26, with the right sign in 48 of 62 changes over 0.1 eV. Whether the flat cluster of six is the lower gave the observed wetting in 50 of 59 pairs, and wrongly said 'wets' in 9 and 'does not wet' in 0, while guessing that metals alone are wetted gets 50. No nitride, silica or passivated face was among these. A search of twice the effort from another seed, on 25 random pairs of this sort, ended over 0.1 eV lower for 8 of 129 structures and as much higher for 1 (by at most 1.2 eV, or 11% of that one's binding against free atoms). It found 6 forms that the first hadn't, and missed 3. With a denser mesh (and a metal one layer thicker) or a wider sheet, the binding per atom of 12 clusters of four against free atoms moved by at most 0.09 eV (2%). Heaped less flat moved by at most 0.11 eV (10% of its mean size), but for one case whose new search missed the lowest heap, by 2.0 eV.", "energies_eV": {"binding per atom, against lone adatoms": {"r²SCAN+rVV10": 0.21, "RPBE": 0.18, "PBEsol": 0.24}, "binding of the last atom, against a lone adatom": {"r²SCAN+rVV10": 0.43, "RPBE": 0.36, "PBEsol": 0.48}, "energy per atom over the bulk metal": {"r²SCAN+rVV10": 0.7, "RPBE": 0.6, "PBEsol": 0.75}, "binding per atom, against free atoms": {"r²SCAN+rVV10": 7.6, "RPBE": 6.87, "PBEsol": 8.18}}, "agreement_on_the_sign": {"binding per atom, against lone adatoms": "all 3 methods agree"}, "forms_not_found": {"heaped": "The potentials' search gave no heaped structure, so DFT tried none."}, "structures_in_r²SCAN+rVV10": {"surface_cell_ang": [[10.95, -7.74], [7.3, 10.33]], "flat": {"shape": "a line", "raised_atoms": 0, "distances_between_neighbours_ang": [2.7], "each_atom's_nearest_in_the_slab_ang": ["W 2.55, W 2.57", "W 2.55, W 2.57"], "heights_over_the_clean_slab's_highest_atom_but_H_ang": [2.03, 2.03], "largest_move_of_a_slab_atom_but_H_ang": 0.1, "bader_charge_e": 0.48, "atoms'_Hirshfeld_moments_muB": [0.0, 0.0], "moment_of_the_cell_muB": 0.0, "work_function_eV": 4.23, "binding_within_the_cluster_lifted_off_and_frozen_eV": 2.66, "binding_of_that_frozen_cluster_to_the_slab_eV": 12.55, "distance_to_its_periodic_image_ang": 11.3, "atoms_from_its_middle_ang": ["Ta 1.35 0.00 0.00", "Ta -1.35 0.00 0.00"], "nearest_slab_atoms_ang": ["W -0.44 1.33 -1.97", "W 0.44 -1.33 -1.97", "W -2.28 -1.31 -2.01", "W 2.28 1.31 -2.01", "W -3.18 1.28 -1.93", "W 3.18 -1.28 -1.93"]}}, "lone_adatom": {"binding_against_the_free_atom_eV": {"r²SCAN+rVV10": 7.39, "RPBE": 6.69, "PBEsol": 7.94}, "in_r²SCAN+rVV10": {"each_atom's_nearest_in_the_slab_ang": ["W 2.52, W 2.52, W 2.84, W 2.84"], "heights_over_the_clean_slab's_highest_atom_but_H_ang": [1.92], "largest_move_of_a_slab_atom_but_H_ang": 0.12, "bader_charge_e": 0.31, "atoms'_Hirshfeld_moments_muB": [0.0], "moment_of_the_cell_muB": 0.0, "work_function_eV": 4.53}}, "free_atom's_unpaired_electrons": {"r²SCAN+rVV10": 3.0, "RPBE": 3.0, "PBEsol": 3.0}, "bulk_metal_cohesive_energy_eV": {"r²SCAN+rVV10": 8.31, "RPBE": 7.48, "PBEsol": 8.93}, "clean_slab_in_r²SCAN+rVV10": {"work_function_eV": 4.98}, "run_times": ["search for a cluster's structures on the learned potential PET-MAD-S v1.6.0, 2 runs (97 to 98 atoms): 157 to 368 s each on 8 vCPUs (AMD EPYC).", "search for a cluster's structures on the learned potential PET-OMat-S v1.0.0, 2 runs (97 to 98 atoms): 143 to 335 s each on 8 vCPUs (AMD EPYC).", "r²SCAN+rVV10 points of a first look at a cluster (first steps chosen on PET-MAD-S v1.6.0, corrected to them), in the DFT code, 3 runs (97 to 98 atoms): 237 to 271 s each on 8 vCPUs (AMD EPYC).", "r²SCAN+rVV10 points of a first look at a cluster (first steps chosen on PET-OMat-S v1.0.0, corrected to them), in the DFT code, 2 runs (97 to 98 atoms): 246 to 420 s each on 8 vCPUs (Intel Xeon).", "r²SCAN+rVV10 points that relax a cluster, with the search for lower states (first steps chosen on PET-MAD-S v1.6.0, corrected to them), in the DFT code (98 atoms): 788 s on 32 vCPUs (AMD EPYC).", "RPBE points that relax a cluster, with the search for lower states (first steps chosen on PET-MAD-S v1.6.0, corrected to them), in the DFT code (98 atoms): 337 s on 32 vCPUs (AMD EPYC).", "PBEsol points that relax a cluster, with the search for lower states (first steps chosen on PET-MAD-S v1.6.0, corrected to them), in the DFT code (98 atoms): 426 s on 32 vCPUs (AMD EPYC).", "r²SCAN+rVV10 single points of a cluster lifted off its slab, with the search for lower states, in the DFT code (2 atoms): 492 s on 8 vCPUs (AMD EPYC).", "r²SCAN+rVV10 relaxation of a bulk metal in the DFT code, 2 runs (1 atoms): 9 to 12 s each on 8 vCPUs (AMD EPYC).", "r²SCAN+rVV10 relaxation of a clean slab (96 atoms): 824 s on 16 vCPUs (AMD EPYC).", "test of whether clusters break a slab's bonds, on the learned potential PET-MAD-S v1.6.0 (100 atoms): 127 s on 4 vCPUs (AMD EPYC).", "test of whether clusters break a slab's bonds, on the learned potential PET-OMat-S v1.0.0 (100 atoms): 66 s on 4 vCPUs (AMD EPYC).", "r²SCAN+rVV10 points that relax a cluster, with the search for lower states (first steps chosen on PET-OMat-S v1.0.0, corrected to them), in the DFT code (97 atoms): 812 s on 32 vCPUs (AMD EPYC).", "RPBE relaxation of a bulk metal in the DFT code, 2 runs (1 atoms): 7 to 9 s each on 8 vCPUs (AMD EPYC).", "RPBE relaxation of a clean slab, 2 runs (96 atoms): 51 to 426 s each on 16 vCPUs (AMD EPYC).", "RPBE points that relax a cluster, with the search for lower states (first steps chosen on PET-OMat-S v1.0.0, corrected to them), in the DFT code (97 atoms): 361 s on 32 vCPUs (AMD EPYC).", "PBEsol relaxation of a bulk metal in the DFT code, 2 runs (1 atoms): 8 s each on 8 vCPUs (AMD EPYC).", "PBEsol relaxation of a clean slab, 2 runs (96 atoms): 50 to 368 s each on 16 vCPUs (AMD EPYC).", "PBEsol points that relax a cluster, with the search for lower states (first steps chosen on PET-OMat-S v1.0.0, corrected to them), in the DFT code (97 atoms): 248 s on 32 vCPUs (AMD EPYC).", "r²SCAN+rVV10 single point of a clean slab, with the search for lower states, in the DFT code (96 atoms): 764 s on 16 vCPUs (AMD EPYC).", "r²SCAN+rVV10 states of a free atom in the DFT code (1 atoms): 49 s on 8 vCPUs (AMD EPYC).", "RPBE single point of a clean slab, with the search for lower states, in the DFT code (96 atoms): 435 s on 16 vCPUs (AMD EPYC).", "RPBE states of a free atom in the DFT code (1 atoms): 17 s on 8 vCPUs (AMD EPYC).", "PBEsol single point of a clean slab, with the search for lower states, in the DFT code (96 atoms): 374 s on 16 vCPUs (AMD EPYC).", "PBEsol states of a free atom in the DFT code (1 atoms): 16 s on 8 vCPUs (AMD EPYC)."]}